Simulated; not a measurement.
{"material": "Pm-3m ScAl₃(110) on R-3m CuRhO₂(01-12)", "family": "metals on semiconductors and insulators", "design": {"substrate": "CuRhO2", "film": "ScAl3", "fit": 1}, "method": "One abrupt interface between two stoichiometric slabs in vacuum, at 0 K, with the film strained to the substrate. Indices are on the axes of each space group's standard setting. Each crystal was relaxed beforehand in r²SCAN+rVV10 in VASP. The learned potential PET-MAD ranked its faces and endings, and with D3 chose the arrangement, and but for magnetic metals and some other magnets set the film's thinning and inner displacements and each slab's far face, which DFT holds as they are. r²SCAN+rVV10 in our DFT code (PAW, 480 eV, dipole correction) relaxed up to 6 Å on each side of the interface, and the same atoms of each slab alone, for up to three pairs of endings. The values are those of the pair with the highest work of separation less the cost of its two cuts, which is the potential's less what the bare slabs gain in DFT. Band edges are those of the unstrained bulk crystals in HSE06, plus any spin–orbit shift from r²SCAN in VASP, lined up by the atoms' potentials in each slab's middle, and followed to the interface along any field there.", "check_against_measurements": {"summary": "The barriers were compared with published measurements on 249 pairs, whatever face was measured and with a pair's two barriers related by its measured gap, and were 0.45 eV off for electrons and 0.53 for holes (root mean square), with the largest misses on wide gaps. Their differences between two substrates under one metal beat predicting none, though for electrons only narrowly without the gaps of over 5 eV, but those between two metals on one substrate didn't: they were 0.44 eV off against 0.38, though 70% of those measured at 0.2 eV or more had the right sign. The works were compared with those of 62 pairs, mostly from liquid drops on ceramics or glass and then raised by 28% (the median by which the solid metals' calculated surface energies exceed their liquids' measured surface tensions), and were 0.76 J/m² too high on average, most of all on nitrides, SiC and diamond, and their differences were worse than predicting none (1.04 against 0.54 J/m²). The dipole is unchecked. Where two metals' barriers were calculated to differ by 0.65 eV or more, the measured difference was typically a third of that, so a ranking of metals is the calculation's, and may not hold in real contacts. The 25 electron barriers that were calculated at 0.6 eV or less, with 1.5 eV or more for holes, were 0.5 eV too low on average. About a fifth of the library was added after this comparison: most of its magnets, ordered alloys and semimetals, every crystal of over 24 atoms, and those with Pr, Nd or a noble gas. Eleven electron barriers with those metals, seven of them Cr's, were then 0.77 eV off, or 0.43 without Cr on BN, which was 2.2 eV too low. Three more were stopped unfinished.", "properties": {"electron barrier": {"bar": "missed, with an error in a change of substrate of 0.63 eV, against a bar of 0.40 and 1.31 for predicting no change", "least_change_taken_as_resolved": "0.65 eV"}, "hole barrier": {"bar": "missed, with an error in a change of substrate of 0.80 eV, against a bar of 0.40 and 1.71 for predicting no change", "least_change_taken_as_resolved": "0.8 eV"}}, "failed": {"a barrier's change between two metals on one substrate": "an error of 0.44 eV, against a bar of 0.40 and 0.38 for predicting no change", "work of separation": "an error in a change of 1.04 J/m², against a bar of 0.45 and 0.54 for predicting no change"}}, "known_limit": "Against measurements of liquid metals on crystals with a gap, this method's works of separation did worse than predicting no change. They are those of ideal, clean faces, and can be many times the measured ones, above all on diamond, SiC and nitrides. Our DFT code often warns that a k-mesh, which is shifted off Γ, lacks the crystal's symmetry. For 107 bulk crystals with that warning, the HSE06 gaps were within 0.1 eV of VASP's. Its effect on the slabs is untested.", "warnings": ["Nothing tests how far the two crystals would react in time, or whether this interface could be grown. Other faces, endings or oxygen contents can give very different values."], "substrate": {"formula": "CuRhO2", "space_group": "R-3m", "lattice_lengths_A": [3.072, 3.072, 17.074], "face": "(01-12)", "cells_in_the_ending": 1, "outer_planes_before_relaxing": "O, CuRh at 0.5 Å, O at 1.1 Å, O at 2.5 Å", "on_the_relaxed_bare_face": "each element's outermost atom lies at a depth of 0.0 Å for O, 0.5 Å for Rh and 0.6 Å for Cu", "hse06_gap_eV": 2.29, "r2scan_rvv10_gap_without_spin_orbit_coupling_eV": 1.0, "spin_orbit_coupling_included": true, "bare_ionisation_energy_eV": 5.81, "bare_electron_affinity_eV": 3.52}, "film": {"formula": "ScAl3", "space_group": "Pm-3m", "lattice_lengths_A": [4.079, 4.079, 4.079], "face": "(110)", "cells_in_the_ending": 1, "outer_planes_before_relaxing": "ScAl, Al₂ at 1.4 Å, ScAl at 2.9 Å", "on_the_relaxed_bare_face": "each element's outermost atom lies at a depth of 0.0 Å for Sc and 0.0 Å for Al", "note": "The lattice lengths are the unstrained crystal's, and the bare levels the strained film's.", "bare_work_function_eV": 3.66}, "fit": "3 cells of ScAl₃(110) on 4 of CuRhO₂(01-12), with [1-10] along [01-1-1], in 73.3 Å² and 192 atoms; the film is strained by +3.3% and +0.4% in the plane and −0.5% along its normal", "values": {"electron_barrier_eV": 1.21, "hole_barrier_eV": 1.08, "work_of_separation_J_per_m2": 3.12, "shortest_distance_across_A": 1.95, "interface_dipole_eV": -1.08}, "standard_errors": {}, "definitions": {"electron_barrier_eV": "The substrate's conduction edge less the Fermi level.", "hole_barrier_eV": "The Fermi level less the substrate's valence edge.", "work_of_separation_J_per_m2": "The energy to part the interface into two relaxed slabs, with the film still strained.", "shortest_distance_across_A": "The shortest distance between an atom of the substrate and one of the film.", "interface_dipole_eV": "How far joining raises the film's levels against the substrate's, from where a common vacuum level puts them."}, "search": ["the learned potential PET-MAD, with D3's dispersion, relaxed 32 placings of 2 pairs of endings, and has a work of separation of 3.28 J/m² for this one", "CuRhO₂ ends, before relaxing and in one cell of its face, in O, CuRh at 0.5 Å, O at 1.1 Å, O at 2.5 Å", "ScAl₃ ends, before relaxing and in one cell of its face, in ScAl, Al₂ at 1.4 Å, ScAl at 2.9 Å"], "other_endings": ["in the same DFT with ScAl₃ ending in Al₂, ScAl at 1.4 Å, Al₂ at 2.9 Å, which ranks 0.33 J/m² behind: electron barrier 0.96 eV, hole barrier 1.34 eV, dipole −0.40 eV and work of separation 2.79 J/m², with a bare work function of 4.07 eV for ScAl₃ and Al–O nearest across (its joined cell's furthest atom, of Cu, moved 0.50 Å)"], "bonding": "shortest distance across 1.95 Å (Sc–O, the film's atom first); contacts within 1.17 times their covalent radii and 0.7 Å of both atoms' shortest: Sc–O 6.8 per nm² at 1.95–2.22 Å, Al–Rh 5.5 per nm² at 2.44–2.80 Å, Sc–Rh 2.7 per nm² at 2.61 Å, Al–Cu 1.4 per nm² at 2.80 Å", "structure": {"cell_A": [[0.0, 5.961, 0.0], [-12.288, 0.0, 0.0], [0.0, 0.0, 46.08]], "symbols": "O Cu Rh O O Cu Rh O O Cu Rh O O Cu Rh O O Cu Rh O O Cu Rh O O Cu Rh O O Cu Rh O O Cu Rh O O Cu Rh O O Cu Rh O O Cu Rh O O Cu Rh O O Cu Rh O O Cu Rh O O Cu Rh O O Cu Rh O O Cu Rh O O Cu Rh O O Cu Rh O O Cu Rh O O Cu Rh O O Cu Rh O O Cu Rh O O Cu Rh O O Cu Rh O O Cu Rh O O Cu Rh O O Cu Rh O O Cu Rh O O Cu Rh O O Cu Rh O O Cu Rh O O Cu Rh O O Cu Rh O O Cu Rh O Al Al Sc Al Al Al Sc Al Al Al Sc Al Al Al Sc Al Al Al Sc Al Al Al Sc Al Al Al Sc Al Al Al Sc Al Al Al Sc Al Al Al Sc Al Al Al Sc Al Al Al Sc Al", "substrate_atoms": 144, "positions_from_the_learned_potential_A": [[-9.22, 1.34, 6.59], [-9.22, 5.63, 7.25], [-7.68, 2.52, 7.07], [-9.22, 3.83, 7.59], [-7.68, 2.16, 9.03], [-7.68, 0.38, 9.49], [-9.22, 3.39, 9.58], [-7.68, 4.62, 10.13], [-9.22, 2.96, 11.59], [-9.22, 1.21, 12.14], [-7.68, 4.19, 12.14], [-9.22, 5.43, 12.68], [-7.68, 3.75, 14.13], [-7.68, 2.0, 14.68], [-9.22, 4.98, 14.68], [-7.68, 0.26, 15.22], [-9.22, 4.54, 16.67], [-9.22, 2.8, 17.21], [-7.68, 5.78, 17.21], [-9.22, 1.05, 17.76], [-7.68, 5.33, 19.21], [-7.68, 3.59, 19.75], [-9.22, 0.61, 19.75], [-7.68, 1.84, 20.3], [-6.14, 0.16, 21.75], [-9.22, 4.38, 22.29], [-7.68, 1.4, 22.29], [-9.22, 2.63, 22.84], [-7.67, 0.96, 24.29], [-7.68, 5.17, 24.78], [-9.22, 2.19, 24.83], [-7.7, 3.44, 25.31], [-6.14, 1.76, 26.79], [-9.28, 5.82, 27.22], [-7.68, 2.87, 27.52], [-9.29, 4.1, 27.91], [-6.15, 1.34, 6.59], [-6.15, 5.63, 7.25], [-4.61, 2.52, 7.07], [-6.15, 3.83, 7.59], [-4.61, 2.16, 9.03], [-4.61, 0.38, 9.49], [-6.14, 3.39, 9.58], [-4.61, 4.62, 10.13], [-6.14, 2.96, 11.59], [-6.14, 1.21, 12.14], [-4.61, 4.19, 12.14], [-6.14, 5.43, 12.68], [-4.61, 3.75, 14.13], [-4.61, 2.0, 14.68], [-6.14, 4.98, 14.68], [-4.61, 0.26, 15.22], [-6.14, 4.54, 16.67], [-6.14, 2.8, 17.21], [-4.61, 5.78, 17.21], [-6.14, 1.05, 17.76], [-4.61, 5.33, 19.21], [-4.61, 3.59, 19.75], [-6.14, 0.61, 19.75], [-4.61, 1.84, 20.3], [-3.07, 0.16, 21.75], [-6.14, 4.38, 22.29], [-4.61, 1.4, 22.29], [-6.14, 2.63, 22.84], [-4.62, 0.96, 24.3], [-4.6, 5.17, 24.79], [-6.14, 2.23, 24.82], [-4.59, 3.44, 25.32], [-3.08, 1.66, 26.82], [-6.14, 5.92, 27.06], [-4.6, 2.89, 27.54], [-6.15, 4.21, 27.65], [-3.08, 1.34, 6.59], [-3.08, 5.63, 7.25], [-1.54, 2.52, 7.07], [-3.08, 3.83, 7.59], [-1.54, 2.16, 9.03], [-1.53, 0.38, 9.49], [-3.07, 3.39, 9.58], [-1.54, 4.62, 10.13], [-3.07, 2.96, 11.59], [-3.07, 1.21, 12.14], [-1.54, 4.19, 12.14], [-3.07, 5.43, 12.68], [-1.54, 3.75, 14.13], [-1.54, 2.0, 14.68], [-3.07, 4.98, 14.68], [-1.54, 0.26, 15.22], [-3.07, 4.54, 16.67], [-3.07, 2.8, 17.21], [-1.54, 5.78, 17.21], [-3.07, 1.05, 17.76], [-1.54, 5.33, 19.21], [-1.54, 3.59, 19.75], [-3.07, 0.61, 19.75], [-1.54, 1.84, 20.3], [-0.0, 0.16, 21.75], [-3.07, 4.38, 22.29], [-1.54, 1.4, 22.29], [-3.07, 2.63, 22.84], [-1.54, 0.93, 24.28], [-1.52, 5.14, 24.76], [-3.07, 2.19, 24.83], [-1.52, 3.42, 25.29], [-12.29, 1.58, 26.78], [-3.01, 5.83, 27.22], [-1.52, 2.75, 27.46], [-3.0, 4.11, 27.89], [-0.0, 1.34, 6.59], [-0.0, 5.63, 7.25], [-10.76, 2.52, 7.07], [-0.0, 3.83, 7.59], [-10.75, 2.16, 9.03], [-10.75, 0.38, 9.49], [-0.0, 3.39, 9.58], [-10.75, 4.62, 10.13], [-12.29, 2.96, 11.59], [-12.29, 1.21, 12.14], [-10.75, 4.19, 12.14], [-12.29, 5.43, 12.68], [-10.75, 3.75, 14.13], [-10.75, 2.0, 14.68], [-12.29, 4.98, 14.68], [-10.75, 0.26, 15.22], [-12.29, 4.54, 16.67], [-12.29, 2.8, 17.21], [-10.75, 5.78, 17.21], [-12.29, 1.05, 17.76], [-10.75, 5.33, 19.21], [-10.75, 3.59, 19.75], [-12.29, 0.61, 19.75], [-10.75, 1.84, 20.3], [-9.22, 0.16, 21.75], [-12.29, 4.38, 22.29], [-10.75, 1.4, 22.29], [-12.29, 2.63, 22.84], [-10.74, 0.93, 24.29], [-10.76, 5.14, 24.77], [-12.29, 2.16, 24.82], [-10.77, 3.41, 25.3], [-9.2, 1.65, 26.82], [-12.28, 5.77, 27.27], [-10.76, 2.75, 27.47], [-12.28, 4.11, 28.12], [-4.12, 5.9, 39.48], [-4.12, 3.1, 39.49], [-2.08, 1.52, 38.12], [-2.08, 4.5, 38.32], [-4.12, 3.02, 36.71], [-4.12, 0.02, 36.71], [-2.08, 4.5, 35.27], [-2.08, 1.52, 35.26], [-4.14, 0.02, 33.8], [-4.14, 3.03, 33.79], [-2.14, 1.53, 32.41], [-2.09, 4.52, 32.4], [-4.1, 2.94, 30.72], [-4.06, 5.91, 30.87], [-1.76, 4.46, 29.44], [-1.87, 1.49, 29.54], [-8.22, 5.9, 39.48], [-8.22, 3.1, 39.49], [-6.17, 1.52, 38.12], [-6.17, 4.5, 38.32], [-8.22, 3.02, 36.71], [-8.22, 0.02, 36.71], [-6.17, 4.5, 35.27], [-6.17, 1.52, 35.26], [-8.2, 0.02, 33.8], [-8.2, 3.03, 33.79], [-6.16, 1.51, 32.32], [-6.17, 4.49, 32.41], [-8.25, 2.98, 30.84], [-8.29, 5.94, 30.89], [-6.2, 4.5, 29.57], [-6.23, 1.56, 29.33], [-0.03, 5.9, 39.48], [-0.03, 3.1, 39.49], [-10.27, 1.52, 38.12], [-10.27, 4.5, 38.32], [-0.03, 3.02, 36.71], [-0.03, 0.02, 36.71], [-10.27, 4.5, 35.27], [-10.27, 1.52, 35.26], [-0.03, 0.03, 33.84], [-0.03, 3.0, 33.87], [-10.22, 1.53, 32.43], [-10.26, 4.52, 32.41], [-0.02, 2.99, 31.18], [-0.02, 0.07, 31.09], [-10.54, 4.46, 29.45], [-10.44, 1.49, 29.56]], "relaxed_positions_A": [[-9.22, 1.34, 6.59], [-9.22, 5.63, 7.25], [-7.68, 2.52, 7.07], [-9.22, 3.83, 7.59], [-7.68, 2.16, 9.03], [-7.68, 0.38, 9.49], [-9.22, 3.39, 9.58], [-7.68, 4.62, 10.13], [-9.22, 2.96, 11.59], [-9.22, 1.21, 12.14], [-7.68, 4.19, 12.14], [-9.22, 5.43, 12.68], [-7.68, 3.75, 14.13], [-7.68, 2.0, 14.68], [-9.22, 4.98, 14.68], [-7.68, 0.26, 15.22], [-9.22, 4.54, 16.67], [-9.22, 2.8, 17.21], [-7.68, 5.78, 17.21], [-9.22, 1.05, 17.76], [-7.68, 5.33, 19.21], [-7.68, 3.59, 19.75], [-9.22, 0.61, 19.75], [-7.68, 1.84, 20.3], [-6.14, 0.16, 21.75], [-9.22, 4.38, 22.29], [-7.68, 1.4, 22.29], [-9.22, 2.63, 22.84], [-7.67, 0.95, 24.29], [-7.69, 5.16, 24.79], [-9.22, 2.18, 24.83], [-7.7, 3.43, 25.34], [-6.14, 1.76, 26.79], [-9.27, 5.8, 27.17], [-7.67, 2.88, 27.51], [-9.28, 4.1, 27.87], [-6.15, 1.34, 6.59], [-6.15, 5.63, 7.25], [-4.61, 2.52, 7.07], [-6.15, 3.83, 7.59], [-4.61, 2.16, 9.03], [-4.61, 0.38, 9.49], [-6.14, 3.39, 9.58], [-4.61, 4.62, 10.13], [-6.14, 2.96, 11.59], [-6.14, 1.21, 12.14], [-4.61, 4.19, 12.14], [-6.14, 5.43, 12.68], [-4.61, 3.75, 14.13], [-4.61, 2.0, 14.68], [-6.14, 4.98, 14.68], [-4.61, 0.26, 15.22], [-6.14, 4.54, 16.67], [-6.14, 2.8, 17.21], [-4.61, 5.78, 17.21], [-6.14, 1.05, 17.76], [-4.61, 5.33, 19.21], [-4.61, 3.59, 19.75], [-6.14, 0.61, 19.75], [-4.61, 1.84, 20.3], [-3.07, 0.16, 21.75], [-6.14, 4.38, 22.29], [-4.61, 1.4, 22.29], [-6.14, 2.63, 22.84], [-4.62, 0.95, 24.29], [-4.59, 5.16, 24.8], [-6.14, 2.22, 24.83], [-4.58, 3.43, 25.35], [-3.1, 1.65, 26.8], [-6.14, 5.93, 27.07], [-4.61, 2.89, 27.51], [-6.14, 4.21, 27.63], [-3.08, 1.34, 6.59], [-3.08, 5.63, 7.25], [-1.54, 2.52, 7.07], [-3.08, 3.83, 7.59], [-1.54, 2.16, 9.03], [-1.53, 0.38, 9.49], [-3.07, 3.39, 9.58], [-1.54, 4.62, 10.13], [-3.07, 2.96, 11.59], [-3.07, 1.21, 12.14], [-1.54, 4.19, 12.14], [-3.07, 5.43, 12.68], [-1.54, 3.75, 14.13], [-1.54, 2.0, 14.68], [-3.07, 4.98, 14.68], [-1.54, 0.26, 15.22], [-3.07, 4.54, 16.67], [-3.07, 2.8, 17.21], [-1.54, 5.78, 17.21], [-3.07, 1.05, 17.76], [-1.54, 5.33, 19.21], [-1.54, 3.59, 19.75], [-3.07, 0.61, 19.75], [-1.54, 1.84, 20.3], [0.0, 0.16, 21.75], [-3.07, 4.38, 22.29], [-1.54, 1.4, 22.29], [-3.07, 2.63, 22.84], [-1.55, 0.92, 24.28], [-1.53, 5.13, 24.76], [-3.07, 2.18, 24.83], [-1.52, 3.4, 25.3], [-12.29, 1.56, 26.78], [-3.02, 5.81, 27.16], [-1.53, 2.73, 27.47], [-3.0, 4.11, 27.85], [-0.0, 1.34, 6.59], [-0.0, 5.63, 7.25], [-10.76, 2.52, 7.07], [-0.0, 3.83, 7.59], [-10.75, 2.16, 9.03], [-10.75, 0.38, 9.49], [-0.0, 3.39, 9.58], [-10.75, 4.62, 10.13], [-12.29, 2.96, 11.59], [-12.29, 1.21, 12.14], [-10.75, 4.19, 12.14], [-12.29, 5.43, 12.68], [-10.75, 3.75, 14.13], [-10.75, 2.0, 14.68], [-12.29, 4.98, 14.68], [-10.75, 0.26, 15.22], [-12.29, 4.54, 16.67], [-12.29, 2.8, 17.21], [-10.75, 5.78, 17.21], [-12.29, 1.05, 17.76], [-10.75, 5.33, 19.21], [-10.75, 3.59, 19.75], [-12.29, 0.61, 19.75], [-10.75, 1.84, 20.3], [-9.22, 0.16, 21.75], [-12.29, 4.38, 22.29], [-10.75, 1.4, 22.29], [-12.29, 2.63, 22.84], [-10.74, 0.92, 24.28], [-10.75, 5.12, 24.76], [-12.29, 2.15, 24.82], [-10.77, 3.4, 25.3], [-9.19, 1.64, 26.8], [-12.29, 5.75, 27.25], [-10.76, 2.72, 27.48], [-12.29, 4.1, 28.12], [-4.12, 5.91, 39.51], [-4.13, 3.12, 39.51], [-2.08, 1.53, 38.14], [-2.08, 4.52, 38.34], [-4.12, 3.03, 36.73], [-4.12, 0.04, 36.73], [-2.08, 4.52, 35.29], [-2.08, 1.54, 35.28], [-4.14, 0.03, 33.8], [-4.14, 3.04, 33.8], [-2.13, 1.55, 32.43], [-2.1, 4.53, 32.4], [-4.11, 2.97, 30.79], [-4.07, 5.97, 30.85], [-1.77, 4.47, 29.4], [-1.87, 1.5, 29.56], [-8.22, 5.91, 39.51], [-8.22, 3.12, 39.51], [-6.17, 1.53, 38.14], [-6.17, 4.52, 38.34], [-8.22, 3.03, 36.73], [-8.22, 0.04, 36.73], [-6.17, 4.52, 35.29], [-6.17, 1.54, 35.28], [-8.21, 0.03, 33.81], [-8.2, 3.04, 33.81], [-6.17, 1.53, 32.36], [-6.17, 4.52, 32.4], [-8.25, 3.0, 30.87], [-8.28, 5.98, 30.87], [-6.19, 4.5, 29.55], [-6.22, 1.56, 29.37], [-0.03, 5.91, 39.51], [-0.03, 3.12, 39.51], [-10.27, 1.53, 38.14], [-10.27, 4.52, 38.34], [-0.03, 3.03, 36.73], [-0.03, 0.04, 36.73], [-10.27, 4.52, 35.29], [-10.27, 1.54, 35.28], [-0.03, 0.03, 33.83], [-0.03, 3.02, 33.87], [-10.22, 1.55, 32.45], [-10.25, 4.53, 32.41], [-0.02, 3.03, 31.19], [-0.02, 0.07, 31.08], [-10.54, 4.47, 29.4], [-10.45, 1.5, 29.57]], "largest_force_eV_per_A": 0.016}, "run_times": ["structure search with the learned potential PET-MAD and D3 (192 atoms): 355 s on 16 vCPUs (Intel Xeon).", "r²SCAN+rVV10 potentials and edges of a bulk crystal in our DFT code (4 atoms): 7 s on 16 vCPUs (AMD EPYC).", "HSE06 band edges of a bulk crystal in our DFT code (4 atoms): 7 s on 16 vCPUs (AMD EPYC).", "r²SCAN+rVV10 relaxation of a slab in our DFT code, 5 runs (48 to 192 atoms): 51 to 961 s each on 16 vCPUs (Intel Xeon).", "r²SCAN+rVV10 single point of a slab in our DFT code, 2 runs (192 atoms): 373 to 694 s each on 60 vCPUs (Intel Xeon).", "r²SCAN+rVV10 single point of a slab in our DFT code, 3 runs (48 to 144 atoms): 41 to 278 s each on 16 vCPUs (Intel Xeon)."]}